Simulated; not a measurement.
{"formula": "V9Ir", "space_group": "C2/m", "property": "orbital make-up of the electronic states", "method": {"name": "r²SCAN, with Löwdin's projections of the states", "program": "our DFT code", "known_error": "In our tests on 61 crystals, our DFT code and VASP agreed within 0.05 eV on a centre and 1 point on a share nine times in ten, but another choice of orbitals often changes a share by 10 to 60% of itself, and typically moves a centre by 0.1 eV, or by 0.3 for an early metal's d and 0.7 for a metal's p."}, "notes": ["Our DFT code projects the states on free atoms' orbitals, made orthogonal by Löwdin's method, and our own script averages over energy, so counts and shares are approximate.", "A shell's centre is the mean energy of the middle 80% of its filled states, over all its element's atoms, and its marks are the means around their 10% and 90% points. Its count includes its share of the bonds, so a formally empty shell has one too.", "Energies are from the Fermi level, and states are counted down to −12 eV, or −17 for V 3d. A shell may have gaps between its marks, so its centre is a mean and needn't be a level. Weight in a distant band can pull a mark far out, and the centre too.", "Densities of states are of both spins, and are converged to about 5%, except beside narrow peaks and in dips. Those at the Fermi level are averaged over about 0.1 eV, so beside a steep edge they take in its tail.", "The rest of the states lies in shells that aren't named, such as most elements' outer s, or in no orbital, as between the atoms. Most metals' empty p shells aren't projected on, so their neighbours' counts and shares take in part of that weight.", "These states are calculated without spin–orbit coupling, which would split Ir 5d."], "structure": {"cell": {"a": 12.595, "b": 4.237, "c": 5.163, "beta": 106.27}, "sites": [["V", "2a", 0, 0, 0], ["V", "4i", 0.2029, 0, 0.3009], ["V", "4i", 0.2028, 0, 0.8027], ["V", "4i", 0.3981, 0, 0.6019], ["V", "4i", 0.4003, 0, 0.0942], ["Ir", "2c", 0, 0, 0.5]], "relaxed_in": "r²SCAN", "starting_structure": "a guess, made by putting other elements into another crystal's structure, and relaxing or resizing it with learned potentials"}, "values": {"filled_shells": {"V 3d": {"electrons_per_atom": 4.0, "centre_eV": -1.45, "lower_mark_eV": -3.5, "upper_mark_eV": -0.3}, "Ir 5d": {"electrons_per_atom": 7.9, "centre_eV": -3.96, "lower_mark_eV": -4.6, "upper_mark_eV": -2.0}}, "states_at_the_fermi_level_per_eV_per_atom": 1.15, "mean_states_per_eV_per_atom_in_ranges_from_the_fermi_level": {"−1.5 to 0 eV": 1.58, "−0.3 to 0 eV": 1.27, "0 to 0.3 eV": 0.93, "0 to 1.5 eV": 0.83}, "shares_at_the_fermi_level_percent": {"V 3d": 86, "Ir 5d": 2, "the rest": 12}, "states_at_the_fermi_level_per_eV_per_atom_of_its_element": {"V 3d": 1.1, "Ir 5d": 0.21}}, "ground_state": {"method": "r²SCAN", "program": "our DFT code", "energy_above_hull_meV_per_atom": 0, "magnetic_order": "none"}, "notes_on_the_results": {"notes": ["Within 1.5 eV of the Fermi level the density of states, per eV and atom and averaged over about 0.1 eV, is highest (1.84) at −0.50 eV. It stays above half of that from −1.63 to +0.18 eV. Within 1.5 eV of the Fermi level it is lowest (0.47) at +0.60 eV."]}, "run_times": {"this_property": ["Our DFT code, r²SCAN single point with density of states (10 atoms, 567 k-points, 3,757-point k-mesh for the density of states): 49 s on 16 vCPUs (AMD EPYC)."]}}